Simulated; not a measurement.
{"series": "Adsorption of the halogens on bare anatase TiO₂(101)", "what_changes": "the halogen", "about": "These values are gathered from the members' own records, and the series may have further members that aren't given here. A pair of members is compared in the methods that have both. The methods disagree on it if two put it in opposite orders, each by more than any stated margin, and it's otherwise too close to tell if one is within that margin. Signs are counted likewise. A percentage is null where the mean size is within the margin. Agreement between methods doesn't show that they're right.", "quantities": [{"quantity": "adsorption energy, in eV", "methods_and_checks": ["Plane-wave PAW DFT, with one adsorbate in a periodic slab's cell. A learned potential proposed the poses, r²SCAN+rVV10 relaxed the best, and the other functionals took its lowest structure, which they relaxed again on metals and left as it was elsewhere, so another form may be lower in them. Each value is for the lowest structure found in which the adsorbate stays whole, counted from the clean slab and the free adsorbate, and is negative for binding. A member that reacted in every start, or in effect in its lowest structure, is missing. Reactions weren't searched for and no barrier was calculated, so a member with no remark on a lower product may be only metastable too. Members can also differ in their cell, as each one's coverage shows, and unlike surfaces in their slab's thickness and in how fully they're ended."], "members": [{"member": "F2", "note": "0.9 per nm²; F bonded to the surface's Ti at 2.35 Å; the search also met a lower product of a reaction, at -3.63 eV in r²SCAN+rVV10; its class is unchecked against measurements", "r²SCAN+rVV10": -0.3, "rev-vdW-DF2": -0.26, "RPBE-D3": -0.12, "HSE06-D3": -0.04, "ωB97M-V": -0.09}, {"member": "Cl2", "note": "0.9 per nm²; Cl bonded to the surface's Ti at 2.84 Å; its class is unchecked against measurements", "r²SCAN+rVV10": -0.45, "rev-vdW-DF2": -0.36, "RPBE-D3": -0.31, "HSE06-D3": -0.46, "ωB97M-V": -0.43}, {"member": "Br2", "note": "0.9 per nm²; Br bonded to the surface's Ti at 3.00 Å; its class is unchecked against measurements", "r²SCAN+rVV10": -0.52, "rev-vdW-DF2": -0.42, "RPBE-D3": -0.42, "HSE06-D3": -0.6, "ωB97M-V": -0.51}], "agreement": {"margin": 0.05, "all methods": {"on_each_member's_sign": {"agree": 2, "disagree": 0, "too_close_to_tell": 1}, "on_each_pair's_order": {"agree": 3, "disagree": 0}}, "rev-vdW-DF2 against r²SCAN+rVV10": {"on_each_member's_sign": {"agree": 3, "disagree": 0}, "on_each_pair's_order": {"agree": 3, "disagree": 0}, "mean_difference": 0.0767, "mean_absolute_difference_as_percent_of_the_mean_size": 18.1, "mean_absolute_difference_in_changes_between_members_as_percent_of_their_mean_size": 27.3}, "RPBE-D3 against r²SCAN+rVV10": {"on_each_member's_sign": {"agree": 3, "disagree": 0}, "on_each_pair's_order": {"agree": 3, "disagree": 0}, "mean_difference": 0.14, "mean_absolute_difference_as_percent_of_the_mean_size": 33.1, "mean_absolute_difference_in_changes_between_members_as_percent_of_their_mean_size": 36.4}, "HSE06-D3 against r²SCAN+rVV10": {"on_each_member's_sign": {"agree": 2, "disagree": 0, "too_close_to_tell": 1}, "on_each_pair's_order": {"agree": 3, "disagree": 0}, "mean_difference": 0.0567, "mean_absolute_difference_as_percent_of_the_mean_size": 27.6, "mean_absolute_difference_in_changes_between_members_as_percent_of_their_mean_size": 154.5}, "ωB97M-V against r²SCAN+rVV10": {"on_each_member's_sign": {"agree": 3, "disagree": 0}, "on_each_pair's_order": {"agree": 3, "disagree": 0}, "mean_difference": 0.08, "mean_absolute_difference_as_percent_of_the_mean_size": 18.9, "mean_absolute_difference_in_changes_between_members_as_percent_of_their_mean_size": 90.9}}}]}